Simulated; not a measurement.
{"formula": "BaCm(CO3)2F", "space_group": "R-3m", "property": "magnetic ordering temperature, exchange couplings and magnons", "method": {"name": "r²SCAN fit to collinear orders' energies, with a classical Monte Carlo", "program": "The DFT code and UppASD 6.0.2", "known_error": "Our tests had too few crystals with such spins to give its error."}, "notes": ["These values belong to the calculated collinear order, which may well not be the real one, and another order would have others.", "The couplings are from the energies of collinear orders, with the relaxed crystal held. 12 runs were made, in cells of up to 44 atoms. The k-meshes have 18 to 49 points.", "The Curie–Weiss temperature is much rougher than an ordering temperature, and can have the wrong sign where couplings compete.", "With the same couplings, quantum spins S would have mean-field and Curie–Weiss temperatures (S + 1)/S times as large as these classical ones.", "The remaining notes are on the crystal's structure and ground state.", "Nearly all the compounds of Cm from which the hull is built are copies of like elements' compounds, so a missing competing phase is likelier than usual.", "The gap in r²SCAN is typically 20 to 30% too narrow, by our tests.", "With spin–orbit coupling a gap in r²SCAN is usually too narrow, so it needn't be nearer the real one than the gap without.", "r²SCAN can choose the wrong magnetic order, or give one to a crystal that really has none."], "caution": "Some of these results are doubtful; see the notes after them.", "structure": {"cell": {"a": 5.036, "c": 37.96}, "sites": [["Ba", "3a", 0, 0, 0], ["Ba", "3b", 0, 0, 0.5], ["Cm", "6c", 0, 0, 0.245], ["C", "6c", 0, 0, 0.1069], ["C", "6c", 0, 0, 0.374], ["O", "18h", 0.1469, 0.8531, 0.106], ["O", "18h", 0.1472, 0.8528, 0.3731], ["F", "6c", 0, 0, 0.1843]], "relaxed_in": "r²SCAN", "starting_structure": "a guess, made by putting other elements into another crystal's structure, with its cell estimated from like compounds, by learned potentials and a fit to DFT's volumes"}, "values": {"neel_temperature_K": null}, "ground_state": {"method": "r²SCAN", "program": "dft", "energy_above_hull_meV_per_atom": 0, "magnetic_order": "antiferromagnetic"}, "notes_on_the_results": {"notes": ["Because of the f moments of Cm, none of the figures below is given as a value.", "They are fitted to E = −Σ J e·e over pairs of unit vectors, so a positive J favours parallel spins. There are 5 couplings, out to 8.9 Å, which take in those of longer bonds. The fit has no separate term for one bond within that reach, at 8.72 Å, so its coupling is either missing or taken in by others. The fit misses the energies by 0.00 meV per spin, where those energies span 1.1 meV per spin. The spins are Cm 7.0 μB, by the orders' net moments. Spin–orbit coupling is left out, and the functional describes the f moments of Cm badly, so what follows may be far from the truth.", "The chief couplings in meV, each with the first atom's number of such neighbours and how their spins lie: Cm–Cm −0.27 (6 at 5.04 Å, 67% opposed), 0.00 (3 at 6.62 Å, 67% opposed), 0.00 (3 at 7.31 Å, 67% opposed), 0.00 (3 at 8.32 Å, parallel), 0.00 (3 at 8.88 Å, parallel).", "All of one atom's couplings add up to: Cm +0.54 meV. In such a sum each counts as positive where it favours this order. In the model, parallel spins lie 1.1 meV per spin above this order, with the structure held.", "Cooled in UppASD, the model ends in a spiral or canted state, 0.14 meV per spin below this order. That gain is 33.2% of the cooled state's energy. In that state the Cm–Cm pairs at 5.04 Å that are parallel in this order have a mean cosine of −0.50, and the Cm–Cm pairs at 5.04 Å that are opposed in this order have a mean cosine of −0.50.", "In a classical Monte Carlo (UppASD) the cooled state orders at 1.0 K, against 3.2 K in mean field. That state isn't the collinear order that was calculated. In two directions or three the order has next to no stiffness against a slow twist, since its couplings are weak there, or cancel. The Monte Carlo's figure then rests on what little holds the order together, and on the shape of the sample that was simulated, so it isn't given as a value. Whether and where the real crystal orders would also depend on quantum fluctuations and on the anisotropy, which is left out. The Curie–Weiss temperature is −6.3 K for these classical spins.", "The remaining notes are on the crystal's structure and ground state.", "The ground state's band edges weren't searched for again with spin–orbit coupling, so its gap with that may be too wide."]}, "run_times": {"this_property": ["r²SCAN single point, 10 runs (44 atoms, spin-polarised): from 24 s (25 k-points) to 76 s (18 k-points) on 16 vCPUs (Intel Xeon), summing to 6.9 min.", "r²SCAN single point, 2 runs (22 atoms, 49 k-points, spin-polarised): 61 to 86 s each on 4 vCPUs (Intel Xeon).", "UppASD, classical Heisenberg Monte Carlo temperature scan with the model's ground state (4 spins and 36 couplings per cell, supercells of some thousands of spins): 52 s on 16 vCPUs (AMD EPYC).", "Together these used 2.2 vCPU-hours."]}}